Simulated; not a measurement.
{"film": "amorphous In–Ga–Zn oxide (In:Ga:Zn = 3:2:1)", "defect": "one H in an oxygen vacancy", "series": "Single H atoms in oxygen vacancies in amorphous In–Ga–Zn oxide (In:Ga:Zn = 3:2:1), from site to site", "method": "Plane-wave PAW DFT in our DFT code, at the one k-point (¼, ¼, ¼) and at the film's own fixed lattice. r²SCAN found the structures, with the middle of a smooth cutoff at 330 eV in the searches and then at 540 eV. HSE06, DD-PBE0 and HISS are single points at those structures, at 510 eV. DD-PBE0 has 1/ε∞ = 0.267 of exact exchange, by the film's calculated ε∞, and HISS is a double range-separated hybrid. An even number of electrons was relaxed without spin, and then tested for a lower magnetic state in r²SCAN, but in the hybrids only at saddles with a narrow gap. \"HSE06, relaxed\" is no single point, but has each structure converged again in HSE06. At each charge DFT relaxed starting structures about the site, and for a full shell that stayed there a learned potential proposed more. The lowest form at the site was taken, which needn't be the lowest in the cell. Where hops were searched, it then settled, step by step, into any lower minimum that it reaches with its electrons kept, either over less than 0.2 eV or, if that minimum is no hop away, by a way no higher than its lowest hop. Values are for the settled form unless they say otherwise. Only forms with the H on metal were searched, and a hydroxyl beside trapped electrons may lie lower. Further electrons count as the defect's if a metal within 4.2 Å of the H has a good share of them, so their trap may be a new bond beside it. Some starts at −1 moved metals or an O by 1 to 3 Å to make room for one, and how fast such a form arises is unknown. The learned potential followed up only the first round of those starts, and only where that gave a new or lower form. A hop moves an O or H by over 1.5 Å to another site, or changes what an H is bonded to. It keeps any trapped electrons at every minimum and saddle on its way, and in r²SCAN has a barrier back of at least 0.15 eV. Its barrier is r²SCAN's highest saddle over the start, with no zero-point energy or correction for images. Where it has several, those within 0.1 eV of that one were tested too, and some lower ones, as where its prefactor is large. Its rate adds the waiting time over any of them that lengthens the wait by a quarter or more in some method. An untested one may still be the slowest. A rate is along that one way, and counts no time in any minimum but the start. A hop's end may fall further. A single hop may be undone, so these aren't the activation energies of diffusion. Climbing-image nudged elastic bands (NEBs) ran towards the likeliest neighbouring minima. A saddle was sought at each hump, and any that converged was relaxed down both sides, until saddles, or NEBs with no hump, joined the two ends, or a few rounds had run. The lowest hops found are given, with each sort of end in turn. Rates are from harmonic transition-state theory with quantum modes and no thermal expansion, times Skodje and Truhlar's tunnelling factor for a parabolic barrier. A prefactor is one saddle's rate divided by exp(−barrier/kT), so it includes the zero-point energy, which the barrier leaves out. Every method's rate has r²SCAN's prefactor, in which any other mode within 15 cm⁻¹ of zero counts as 15. The modes are the whole cell's, at the lower cutoff. Structures and charges are r²SCAN's. In, Ga and Zn count as bonded to O within 2.65, 2.35 and 2.5 Å, and to H within 2.45, 2.2 and 2.25. A bond to O is broken or made if it passes that by 0.15 Å on both sides. Coordinates are in Å from the O, the vacant site, the H or the middle of two H.", "film's_making": "The film is modelled by 8 cubic, periodic and stoichiometric cells of 174 atoms, with no surface and no hydrogen of their own. A learned potential cooled each from a melt, at 10 K/ps from 1,900 to 700 K, at no pressure. r²SCAN relaxed the cells to zero pressure, though a cube keeps a shear stress of about 1 GPa, and aged them: it put a vacancy (neutral, and +2) or a proton at each O, or a hydride beside each metal atom, relaxed, undid that and relaxed again, and kept any form that was over 0.04 eV lower with no O–O or metal–metal bond. A wider search can still find lower ones. A sputtered or ALD film isn't made so, and its structure may differ.", "known_errors": "At 34 sites r²SCAN's search was repeated with twice the effort and another seed. Of their 50 lowest barriers, 37 stayed within 0.05 eV. The rest moved by a median of 24%, and three several-fold, mostly as the defect began in another form. At the full cutoff and with opposite finite differences, 12 hops' r²SCAN prefactors moved by 0.08 of a decade (root mean square; 20%), but the harmonic approximation itself wasn't tested. Converged again in cells eight times as large, in r²SCAN at the lower cutoff, 61 barriers moved by 0.10 eV (root mean square; 12% of their mean), and most where the defect rearranges the film widely. Nine more had saddles whose filled level lay over r²SCAN's conduction edge or within 0.3 eV of it, and at least four of those ionised. Even with their electrons kept at the defect, the nine fell by 25% on average (17% in HSE06 at those structures), and two by over 75%. At the same structures, 31 r²SCAN barriers differed in VASP by 0.05 eV (root mean square; 6%). Against the RPA at the same structures, 36 barriers of defects with H were on average 12% lower in r²SCAN, and 7 to 8% in HSE06 and DD-PBE0, while HISS's scattered by 12%. For 24 of bare vacancies, the root mean square difference was 5% in HSE06 and DD-PBE0, 10% in r²SCAN and 14% in HISS.", "lab_check": "We found no measured barrier or rate that is known to be this defect's, so these values are unchecked. Models of films' anneals and transistors' drift that were built on like calculations have missed their tests against measurements.", "cell": {"atoms": "In36 Ga24 Zn12 O102", "side_Å": 12.99, "film's_density_g/cm³": 6.15}, "site": "cell 3, site 141 (In2GaZn), an O that was chosen at random, apart from its cell's others", "charges": [{"charge": "+1", "start": {"vacant_O_site_in_the_perfect_film": {"its_metals_(and_how_many_O_each_has)": "Ga at 1.89 Å (4 O), Zn at 1.94 Å (4 O), In at 2.18 Å (6 O), In at 2.49 Å (6 O)", "Bader_charge_e": -1.31, "electron's_potential_energy_over_the_mean_at_O_eV": -0.19}, "hydrogen_is": "H on metal", "hydrogen": [{"nearest_O_Å": 2.542, "its_metals": "Ga at 1.66 Å (3 O), Zn at 1.96 Å (4 O), In at 2.43 Å (5 O)", "Bader_charge_e": -0.49}]}, "search": "36 relaxations at neighbouring places, 29 NEBs and 40 saddles", "hops": [{"hop": "from H on metal to a hydroxyl", "saddles_on_the_way": 1, "H_moves_Å": [1.84], "film's_change": {"furthest_move": "Zn by 0.97 Å", "move_over_0.5_Å": "1 Zn", "bonds_broken": "2 Zn–O", "bonds_made": "1 Zn–O"}, "saddle": {"its_unstable_mode_moves_most": "H", "hydrogen": [{"nearest_O_Å": 1.289, "next_O_Å": 2.62, "between_those_O_Å": 2.94, "nearest_O's_metals": "Ga at 1.91 Å (4 O), In at 2.24 Å (5 O), Zn at 2.24 Å (4 O)", "Bader_charge_e": 0.06}], "atoms_within_3.5_Å_of_the_moving_H_xyz": "H 0.00 0.00 0.00; O -1.18 -0.21 -0.48; Ga 1.76 0.79 -0.04; Zn -0.93 0.86 1.48; Ga -1.10 0.96 -1.98; O 0.34 2.02 -1.63; O 2.33 -0.01 -1.61; In 1.37 -1.16 2.32; O 1.66 -2.43 0.54; O -0.65 -2.12 2.03; In -0.47 -3.06 0.13; O -1.37 2.74 0.99; O 0.24 0.41 3.19; O 3.03 -0.06 1.19; O 2.25 2.60 0.21; O 0.16 -2.94 -1.82; In -3.22 -1.11 -0.66", "imaginary_wavenumber_cm⁻¹": 1354}, "end": {"hydrogen_is": "a hydroxyl", "hydrogen": [{"nearest_O_Å": 0.982, "next_O_Å": 2.81, "between_those_O_Å": 3.39, "nearest_O's_metals": "Ga at 1.91 Å (4 O), In at 2.19 Å (5 O)", "Bader_charge_e": 0.51}], "trapped_electrons": {"of_the_highest_filled_level": "Ga with 3 O has 17% (and gains 0.64 e), Zn with 3 O has 15% (and gains 0.48 e)", "closest_of_those_metals": "Ga–Zn at 2.77 Å, against 3.41 in the perfect film"}}, "end_over_the_start_eV": {"r²SCAN": 0.76, "HSE06": 0.68, "DD-PBE0": 0.69, "HISS": 0.84, "HSE06, relaxed": 0.66}, "barrier_eV": {"r²SCAN": 1.3, "HSE06": 1.29, "DD-PBE0": 1.32, "HISS": 1.52, "HSE06, relaxed": 1.29}, "barrier's_range_across_methods": {"eV": 0.23, "percent_of_their_mean": 17}, "zero-point_change_eV": -0.07, "rates": {"100 °C": {"prefactor_THz": 660.0, "log10_of_the_rate_per_second": {"r²SCAN": -2.7, "HSE06": -2.6, "DD-PBE0": -3.0, "HISS": -5.7, "HSE06, relaxed": -2.6}, "range_in_decades": 3.1, "H's_rate_over_D's": 4.5}, "250 °C": {"prefactor_THz": 190.0, "log10_of_the_rate_per_second": {"r²SCAN": 1.8, "HSE06": 1.9, "DD-PBE0": 1.6, "HISS": -0.3, "HSE06, relaxed": 1.8}, "range_in_decades": 2.2, "H's_rate_over_D's": 2.3}, "400 °C": {"prefactor_THz": 120.0, "log10_of_the_rate_per_second": {"r²SCAN": 4.4, "HSE06": 4.4, "DD-PBE0": 4.2, "HISS": 2.7, "HSE06, relaxed": 4.4}, "range_in_decades": 1.7, "H's_rate_over_D's": 1.8}}}, {"hop": "from H on metal to a hydroxyl", "saddles_on_the_way": 2, "H_moves_Å": [1.87], "film's_change": {"furthest_move": "In by 0.86 Å", "move_over_0.5_Å": "1 In and 1 Zn", "bonds_broken": "2 In–O and 1 Zn–O", "bonds_made": "1 In–O"}, "saddle": {"its_unstable_mode_moves_most": "H", "hydrogen": [{"nearest_O_Å": 1.396, "next_O_Å": 2.76, "between_those_O_Å": 3.5, "nearest_O's_metals": "In at 2.14 Å (5 O), In at 2.18 Å (5 O), In at 2.54 Å (6 O)", "its_metals": "Zn at 1.80 Å (3 O), Ga at 2.18 Å (3 O)", "Bader_charge_e": -0.04}], "atoms_within_3.5_Å_of_the_moving_H_xyz": "H 0.00 0.00 0.00; O -0.14 -0.29 1.36; Zn -1.53 0.26 -0.91; Ga 1.21 0.29 -1.78; In 0.61 -2.23 0.86; In 0.29 1.82 1.70; O 2.59 -0.51 -0.83; O -2.89 -0.34 0.51; O 2.27 1.65 0.99; O -1.39 -2.83 0.19; O -2.01 2.23 -1.06; O 1.63 2.14 -1.74; O -1.88 -0.79 -2.55; O 0.99 -2.94 -1.13; O -1.81 2.05 1.99; In -2.32 0.13 2.59", "imaginary_wavenumber_cm⁻¹": 1351}, "end": {"hydrogen_is": "a hydroxyl", "hydrogen": [{"nearest_O_Å": 0.99, "next_O_Å": 2.46, "between_those_O_Å": 2.91, "nearest_O's_metals": "In at 2.23 Å (5 O), In at 2.33 Å (5 O), In at 2.49 Å (6 O)", "Bader_charge_e": 0.47}], "trapped_electrons": {"of_the_highest_filled_level": "Ga with 3 O has 18% (and gains 0.58 e), Zn with 3 O has 17% (and gains 0.52 e)", "closest_of_those_metals": "Ga–Zn at 2.67 Å, against 3.41 in the perfect film"}}, "end_over_the_start_eV": {"r²SCAN": 0.92, "HSE06": 0.83, "DD-PBE0": 0.85, "HISS": 0.94, "HSE06, relaxed": 0.81}, "barrier_eV": {"r²SCAN": 1.49, "HSE06": 1.5, "DD-PBE0": 1.53, "HISS": 1.68, "HSE06, relaxed": 1.48}, "barrier's_range_across_methods": {"eV": 0.19, "percent_of_their_mean": 12}, "zero-point_change_eV": -0.04, "rates": {"100 °C": {"prefactor_THz": 200.0, "log10_of_the_rate_per_second": {"r²SCAN": -5.9, "HSE06": -6.0, "DD-PBE0": -6.3, "HISS": -8.3, "HSE06, relaxed": -5.8}, "range_in_decades": 2.6, "H's_rate_over_D's": 4.4}, "250 °C": {"prefactor_THz": 65.0, "log10_of_the_rate_per_second": {"r²SCAN": -0.6, "HSE06": -0.7, "DD-PBE0": -0.9, "HISS": -2.3, "HSE06, relaxed": -0.5}, "range_in_decades": 1.8, "H's_rate_over_D's": 2.2}, "400 °C": {"prefactor_THz": 45.0, "log10_of_the_rate_per_second": {"r²SCAN": 2.5, "HSE06": 2.4, "DD-PBE0": 2.2, "HISS": 1.1, "HSE06, relaxed": 2.5}, "range_in_decades": 1.4, "H's_rate_over_D's": 1.8}}}, {"hop": "H moves among the metals", "saddles_on_the_way": 1, "H_moves_Å": [3.85], "film's_change": {"furthest_move": "O by 0.51 Å", "move_over_0.5_Å": "1 O", "bonds_broken": "1 In–O"}, "saddle": {"its_unstable_mode_moves_most": "H", "hydrogen": [{"nearest_O_Å": 2.147, "its_metals": "Zn at 1.75 Å (4 O), In at 1.99 Å (5 O)", "Bader_charge_e": -0.45}], "atoms_within_3.5_Å_of_the_moving_H_xyz": "H 0.00 0.00 0.00; Zn -0.31 1.71 -0.13; In 0.75 -1.71 -0.71; O -0.01 0.89 -1.96; O 0.47 -1.51 1.51; Ga -1.01 -0.54 1.93; O -1.20 1.27 1.67; In -1.89 -0.11 -1.89; O -1.26 -2.09 -1.39; O 2.79 -1.25 -0.01; O -2.33 1.83 -0.88; In 2.36 -0.56 2.00; O 1.58 1.27 2.68", "imaginary_wavenumber_cm⁻¹": 369}, "end": {"hydrogen_is": "H on metal", "hydrogen": [{"nearest_O_Å": 2.328, "its_metals": "Ga at 1.63 Å (4 O), In at 1.94 Å (5 O)", "Bader_charge_e": -0.49}]}, "end_over_the_start_eV": {"r²SCAN": 1.76, "HSE06": 1.84, "DD-PBE0": 1.87, "HISS": 2.08, "HSE06, relaxed": 1.81}, "barrier_eV": {"r²SCAN": 2.58, "HSE06": 2.46, "DD-PBE0": 2.45, "HISS": 2.41, "HSE06, relaxed": 2.45}, "barrier's_range_across_methods": {"eV": 0.17, "percent_of_their_mean": 7}, "zero-point_change_eV": 0.04, "rates": {"100 °C": {"prefactor_THz": 3.8, "log10_of_the_rate_per_second": {"r²SCAN": -22.2, "HSE06": -20.6, "DD-PBE0": -20.5, "HISS": -20.0, "HSE06, relaxed": -20.5}, "range_in_decades": 2.3, "H's_rate_over_D's": 1.5}, "250 °C": {"prefactor_THz": 5.0, "log10_of_the_rate_per_second": {"r²SCAN": -12.1, "HSE06": -11.0, "DD-PBE0": -10.9, "HISS": -10.5, "HSE06, relaxed": -10.9}, "range_in_decades": 1.6, "H's_rate_over_D's": 1.4}, "400 °C": {"prefactor_THz": 5.6, "log10_of_the_rate_per_second": {"r²SCAN": -6.6, "HSE06": -5.7, "DD-PBE0": -5.6, "HISS": -5.3, "HSE06, relaxed": -5.6}, "range_in_decades": 1.3, "H's_rate_over_D's": 1.4}}}], "notes": ["The search also has a saddle that r²SCAN converged from a structure to which HSE06 had carried a higher one."]}], "note_on_the_runs": "A run of rough relaxations has up to four, with the time of all and the steps of the longest.", "run_times": ["rough r²SCAN relaxations of a search, in our DFT code, 9 runs (174 atoms): 250 to 623 s each on 8 vCPUs (AMD EPYC, Intel Xeon).", "rough r²SCAN bands, with their saddles and descents, in our DFT code, 29 runs (174 atoms): 122 to 1,614 s each on 8 vCPUs (AMD EPYC).", "r²SCAN saddle search and single point, in our DFT code, 4 runs (174 atoms): 206 to 437 s each on 8 vCPUs (AMD EPYC, Intel Xeon).", "HSE06 saddle search and single point, in our DFT code, 2 runs (174 atoms): 36 to 87 s each on one H200.", "a rough r²SCAN saddle and its descents, in our DFT code (174 atoms): 525 s on 4 vCPUs (AMD EPYC).", "single points in HSE06, DD-PBE0, HISS, with the search for lower states, in our DFT code (174 atoms): 1,842 s on 16 vCPUs (Intel Xeon).", "HSE06 saddle search and single point, in our DFT code (174 atoms): 1,834 s on 16 vCPUs (Intel Xeon).", "r²SCAN relaxation and single point, in our DFT code, 3 runs (174 atoms): 147 to 179 s each on 8 vCPUs (AMD EPYC).", "single points in HSE06, DD-PBE0, HISS, with the search for lower states, in our DFT code, 4 runs (174 atoms): 38 to 44 s each on one H200.", "HSE06 relaxation and single point, in our DFT code, 3 runs (174 atoms): 21 to 22 s each on one H200.", "the whole cell's rough r²SCAN force constants, by finite differences, in our DFT code, 3 runs (174 atoms): 181 to 191 s each on one H200.", "single points in HSE06, DD-PBE0, HISS, with the search for lower states, in our DFT code (174 atoms): 54 s on one H100.", "HSE06 saddle search and single point, in our DFT code (174 atoms): 35 s on one H100.", "the whole cell's rough r²SCAN force constants, by finite differences, in our DFT code (174 atoms): 270 s on one H100."]}